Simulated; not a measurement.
{"formula": "Ca3V2O3S4", "space_group": "P6_3", "property": "spontaneous polarisation and its reversal", "method": {"name": "r²SCAN, with a search for a non-polar structure from which the Berry phase could be followed, at 0 K", "program": "The DFT code, with our own scripts for that search", "known_error": "The error of these figures isn't known, since our tests against measurement counted no such run."}, "notes": ["Those differ slightly, which adds to the error of any difference between the runs, and can by itself fail a check.", "The search went on to far references, which take a large shear, or a shift of over 1.2 Å for some atom or 0.56 Å as a root mean square.", "Of four far references that were found, DFT was given only the one that a learned potential, PET-OMat, chose after relaxing each itself. No value here is the potential's.", "References were sought only in the crystal's primitive cell. An antipolar order that needs a larger cell wasn't tried, and could lie far lower, even below the crystal.", "The remaining notes are on the crystal's structure and ground state.", "r²SCAN can choose the wrong magnetic order, or give one to a crystal that really has none."], "caution": "The crystal's structure or ground state is in some doubt; see the notes after the results.", "structure": {"cell": {"a": 9.243, "c": 5.791}, "sites": [["Ca", "6c", 0.0582, 0.3765, 0], ["V", "2a", 0, 0, 0.2825], ["V", "2b", "1/3", "2/3", 0.6271], ["O", "6c", 0.1375, 0.5961, 0.7294], ["S", "2b", "1/3", "2/3", 0.2442], ["S", "6c", 0.0331, 0.2273, 0.5329]], "relaxed_in": "r²SCAN", "starting_structure": "a guess, made by putting other elements into another crystal's structure, and relaxing or resizing it with learned potentials"}, "values": {"spontaneous_polarisation_μC_per_cm2": null, "switching_barrier_upper_bound_meV_per_atom": null, "polar_well_depth_upper_bound_meV_per_atom": null, "ideal_switching_field_upper_bound_MV_per_cm": null}, "ground_state": {"method": "r²SCAN", "program": "dft", "energy_above_hull_meV_per_atom": 28, "magnetic_order": "ferromagnetic", "kind_of_order_is_decided_in_this_method": false}, "notes_on_the_results": {"notes": ["No polarisation or barrier is given. The reference is a non-polar structure halfway to the reversed crystal, but it came out with no gap, or one under 0.15 eV, which in a magnet may be a failing of the calculation. Each atom is taken straight to a nearby place of its kind in the reversed copy, so routes on which a group turns far, and most on which layers slide, aren't tried.", "Relaxed with its symmetry held, the reference has space group C222_1, and came out 119 meV per atom above the crystal.", "With its own axes and origin, it has a = 9.313 Å, b = 16.96 Å and c = 5.533 Å, with Ca at 4a (0.1526, 0, 0), Ca at 8c (0.1843, 0.3335, 0.9649), V at 4b (0, 0.4995, 0.25), V at 4b (0, 0.8321, 0.25), O at 4b (0, 0.9316, 0.25), O at 8c (0.1558, 0.2186, 0.7442), S at 4a (0.7111, 0, 0), S at 4b (0, 0.1532, 0.25) and S at 8c (0.1026, 0.3962, 0.4979).", "Another reference, in space group P6_322, lies 122 meV per atom above the crystal. It gives no polarisation, since it came out with no gap, or one under 0.15 eV, which in a magnet may be a failing of the calculation.", "The lowest reference did relax, but we give no depth for the polar well where a calculation on its route failed or is in doubt.", "A far one, in space group P2_1/m, lies 165 meV per atom above the crystal. It gives no polarisation, since it came out with no gap, or one under 0.15 eV, which in a magnet may be a failing of the calculation.", "The remaining notes are on the crystal's structure and ground state.", "The magnetic order is undecided, since the lowest states are too close to rank with confidence.", "A distortion to a lower symmetry shifts atoms by up to 0.01 Å, which is averaged out in the structure that is given.", "Without a U, the gap in r²SCAN of a compound with moments on an open d shell can be several times too narrow."]}, "run_times": {"this_property": ["r²SCAN relaxation, 5 runs (24 atoms, spin-polarised): from 34 s (96 k-points, 2 steps) to 89 s (96 k-points, 7 steps) on 16 vCPUs (AMD EPYC), summing to 5.3 min.", "r²SCAN single point (24 atoms, 224 k-points, spin-polarised): 82 s on 16 vCPUs (AMD EPYC).", "r²SCAN relaxation, 2 runs (24 atoms, spin-polarised): 2.6 min (112 k-points, 5 steps) and 3.5 min (80 k-points, 9 steps) on 16 vCPUs (AMD EPYC).", "r²SCAN single point (24 atoms, 243 k-points, spin-polarised): 92 s on 16 vCPUs (AMD EPYC).", "The learned potential PET-OMat, screening of polarisation-switching paths (24 atoms, 4 paths): 35 s on 4 vCPUs (AMD EPYC).", "Together these used 3.9 vCPU-hours."]}}